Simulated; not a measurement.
{"series": "Core-level shifts of the host's atoms around a guest on a site of C in 4H-SiC", "what_changes": "the guest and the charge, and with them at times the shape or the kind of site", "about": "These values are gathered from the members' own records, and the series may have further members that aren't given here. A pair of members is compared in the methods that have both. The methods disagree on it if two put it in opposite orders, each by more than any stated margin, and it's otherwise too close to tell if one is within that margin. Signs are counted likewise. A percentage is null where the mean size is within the margin. Agreement between methods doesn't show that they're right.", "quantities": [{"quantity": "the Si 2p shift of the defect's own Si, or else of the one whose bonds it changes most, or if our count of bonds finds none, of the one within 5.5 Å that has the largest initial-state shift, against its own site in the perfect crystal (or, if it's on none, the mean of the sites), in eV", "methods_and_checks": ["Each is a ΔSCF shift in VASP, with a whole core hole, on r²SCAN's structure in a cell of 160 sites, and is positive for a higher binding energy. A small v is a vacancy. This method missed its lab check: r²SCAN's shifts of hosts' atoms were a mean 56% off those measured for the same bonds at surfaces, at interfaces and in films, mostly too large at charged defects and too small at neutral ones, and its shifts of guests were 89% off. That of Si–H in silicon had the wrong sign, and no metal's line was checked. In our tests on a few gas molecules, the frozen core of this PAW file for Si made Si 2p shifts about 10% larger than all-electron ΔSCF's in PySCF with bonds to F or Cl, and about 20% with bonds to O."], "members": [{"member": "Al_C(-1)", "note": "The Si is on or near a site of its own, 2.2 Å from the nearest part of the defect, and has 3 C at 1.89 Å and 1 Al at 2.18 Å. The site of C that holds Al is of kind 2 of 2, which has 4 Si at 1.89 Å in the perfect crystal. In the search for starts, the same atoms had a lower state as another defect, so this one is metastable.", "r²SCAN": -1.76, "HSE06": -1.76, "PBEsol": -1.59}, {"member": "B_C(-1)", "note": "The Si is on or near a site of its own, 1.9 Å from the nearest part of the defect, and has 3 C at 1.90 to 1.91 Å and 1 B at 1.91 Å. The site of C that holds B is of kind 2 of 2, which has 4 Si at 1.89 Å in the perfect crystal.", "r²SCAN": -1.19, "HSE06": -1.19, "PBEsol": -1.12}, {"member": "Be_C(+2)", "note": "The Si is on or near a site of its own, 1.8 Å from the nearest part of the defect, and has 3 C at 1.86 to 2.10 Å and 1 Be at 2.44 Å. The empty site of C is of kind 2 of 2, which has 4 Si at 1.89 Å in the perfect crystal.", "r²SCAN": 0.59, "HSE06": 0.67, "PBEsol": 0.62}, {"member": "Be_C(+4)", "note": "The Si is on or near a site of its own, 2.1 Å from the nearest part of the defect, and has 3 C at 1.82 to 1.89 Å and 1 Be at 2.32 Å. The empty site of C is of kind 2 of 2, which has 4 Si at 1.89 Å in the perfect crystal.", "r²SCAN": 1.85, "HSE06": 1.97, "PBEsol": 1.82}, {"member": "Be_C(-2)", "note": "The Si is on or near a site of its own, 1.9 Å from the nearest part of the defect, and has 3 C at 1.91 to 1.92 Å and 1 Be at 1.95 Å. The site of C that holds Be is of kind 2 of 2, which has 4 Si at 1.89 Å in the perfect crystal. In the search for starts, the same atoms had a lower state as another defect, so this one is metastable.", "r²SCAN": -2.26, "HSE06": -2.25, "PBEsol": -2.09}, {"member": "Cl_C(+1)", "note": "The Si is on or near a site of its own, 2.6 Å from the nearest part of the defect, and has 3 C at 1.84 to 1.85 Å and 3 Si at 2.48 to 2.50 Å. The site of C that holds Cl is of kind 1 of 2, which has 4 Si at 1.88 to 1.90 Å in the perfect crystal. Another Si's initial-state shift in r²SCAN is the other way, +1.38 eV against this one's -0.34. In the search for starts, another spin was too close to this closed shell to tell which is lower.", "r²SCAN": -0.87, "HSE06": -0.95, "PBEsol": -0.69}, {"member": "Cl_C(+3)", "note": "The Si is on or near a site of its own, 2.4 Å from the nearest part of the defect, and has 3 C at 1.82 Å and 1 Cl at 2.38 Å. The site of C that holds Cl is of kind 2 of 2, which has 4 Si at 1.89 Å in the perfect crystal.", "r²SCAN": 2.1, "HSE06": 2.18, "PBEsol": 2.0}, {"member": "Cl_C(-1)", "note": "The Si is on or near a site of its own, 2.6 Å from the nearest part of the defect, and has 3 C at 1.85 Å and 3 Si at 2.48 Å. The site of C that holds Cl is of kind 1 of 2, which has 4 Si at 1.88 to 1.90 Å in the perfect crystal.", "r²SCAN": -1.43, "HSE06": -1.49, "PBEsol": -1.28}, {"member": "F_C(+1)", "note": "The Si is on or near a site of its own, 1.8 Å from the nearest part of the defect, and has 1 F at 1.80 Å and 3 C at 1.82 to 1.86 Å. The site of C that holds F is of kind 2 of 2, which has 4 Si at 1.89 Å in the perfect crystal.", "r²SCAN": 1.46, "HSE06": 1.52, "PBEsol": 1.32}, {"member": "F_C(+3)", "note": "The Si is on or near a site of its own, 1.9 Å from the nearest part of the defect, and has 3 C at 1.82 to 1.83 Å and 1 F at 1.88 Å. The site of C that holds F is of kind 1 of 2, which has 4 Si at 1.88 to 1.90 Å in the perfect crystal.", "r²SCAN": 2.26, "HSE06": 2.31, "PBEsol": 2.14}, {"member": "F_C(-1)", "note": "The Si is on or near a site of its own, 2.5 Å from the nearest part of the defect, and has 3 C at 1.85 Å and 3 Si at 2.50 to 2.52 Å. The site of C that holds F is of kind 1 of 2, which has 4 Si at 1.88 to 1.90 Å in the perfect crystal.", "r²SCAN": -1.52, "HSE06": -1.59, "PBEsol": -1.35}, {"member": "N_C(+1)", "note": "The Si is on or near a site of its own, 1.9 Å from the nearest part of the defect, and has 3 C at 1.86 to 1.87 Å and 1 N at 1.91 Å. The site of C that holds N is of kind 1 of 2, which has 4 Si at 1.88 to 1.90 Å in the perfect crystal.", "r²SCAN": 1.1, "HSE06": 1.12, "PBEsol": 1.04}, {"member": "O_C(+2)", "note": "The Si is on or near a site of its own, 2.0 Å from the nearest part of the defect, and has 3 C at 1.84 Å and 1 O at 2.00 Å. The site of C that holds O is of kind 1 of 2, which has 4 Si at 1.88 to 1.90 Å in the perfect crystal.", "r²SCAN": 1.84, "HSE06": 1.91, "PBEsol": 1.74}, {"member": "O_C(0)", "note": "The Si is on or near a site of its own, 1.7 Å from the nearest part of the defect, and has 1 O at 1.68 Å and 3 C at 1.84 to 1.91 Å. The site of C that holds O is of kind 2 of 2, which has 4 Si at 1.89 Å in the perfect crystal.", "r²SCAN": 0.65, "HSE06": 0.65, "PBEsol": 0.58}, {"member": "P_C(+1)", "note": "The Si is on or near a site of its own, 2.1 Å from the nearest part of the defect, and has 3 C at 1.85 Å and 1 P at 2.15 Å. The site of C that holds P is of kind 2 of 2, which has 4 Si at 1.89 Å in the perfect crystal.", "r²SCAN": 0.42, "HSE06": 0.44, "PBEsol": 0.41}, {"member": "S_C(+2)", "note": "The Si is on or near a site of its own, 2.2 Å from the nearest part of the defect, and has 3 C at 1.83 to 1.84 Å and 1 S at 2.18 Å. The site of C that holds S is of kind 1 of 2, which has 4 Si at 1.88 to 1.90 Å in the perfect crystal.", "r²SCAN": 1.38, "HSE06": 1.43, "PBEsol": 1.31}, {"member": "S_C(0)", "note": "The Si is on or near a site of its own, 2.5 Å from the nearest part of the defect, and has 3 C at 1.85 Å, 1 S at 2.49 Å and 3 Si at 2.51 to 2.53 Å. The site of C that holds S is of kind 1 of 2, which has 4 Si at 1.88 to 1.90 Å in the perfect crystal. Another Si's initial-state shift in r²SCAN is the other way, +0.63 eV against this one's -0.60.", "r²SCAN": -1.07, "HSE06": -1.14, "PBEsol": -0.91}, {"member": "Se_C(+2)", "note": "The Si is on or near a site of its own, 2.3 Å from the nearest part of the defect, and has 3 C at 1.83 Å and 1 Se at 2.26 Å. The site of C that holds Se is of kind 2 of 2, which has 4 Si at 1.89 Å in the perfect crystal.", "r²SCAN": 1.34, "HSE06": 1.38, "PBEsol": 1.27}, {"member": "Se_C(0)", "note": "The Si is on or near a site of its own, 2.5 Å from the nearest part of the defect, and has 3 C at 1.86 Å, 1 Se at 2.47 Å and 3 Si at 2.50 to 2.51 Å. The site of C that holds Se is of kind 1 of 2, which has 4 Si at 1.88 to 1.90 Å in the perfect crystal. Another Si's initial-state shift in r²SCAN is the other way, +0.56 eV against this one's -0.59.", "r²SCAN": -1.07, "HSE06": -1.13, "PBEsol": -0.91}], "agreement": {"margin": 0.1, "all methods": {"on_each_member's_sign": {"agree": 19, "disagree": 0}, "on_each_pair's_order": {"agree": 162, "disagree": 0, "too_close_to_tell": 9}}, "HSE06 against r²SCAN": {"on_each_member's_sign": {"agree": 19, "disagree": 0}, "on_each_pair's_order": {"agree": 163, "disagree": 0, "too_close_to_tell": 8}, "mean_difference": 0.0137, "mean_absolute_difference_as_percent_of_the_mean_size": 3.6, "mean_absolute_difference_in_changes_between_members_as_percent_of_their_mean_size": 3.9}, "PBEsol against r²SCAN": {"on_each_member's_sign": {"agree": 19, "disagree": 0}, "on_each_pair's_order": {"agree": 164, "disagree": 0, "too_close_to_tell": 7}, "mean_difference": 0.0258, "mean_absolute_difference_as_percent_of_the_mean_size": 7.8, "mean_absolute_difference_in_changes_between_members_as_percent_of_their_mean_size": 7.9}}}, {"quantity": "the C 1s shift of any C that is bonded to H, or else of the defect's own C, or else of the one whose bonds it changes most, or if our count of bonds finds none, of the one within 5.5 Å that has the largest initial-state shift, against its own site in the perfect crystal (or, if it's on none, the mean of the sites), in eV", "methods_and_checks": ["Each is a ΔSCF shift in VASP, with a whole core hole, on r²SCAN's structure in a cell of 160 sites, and is positive for a higher binding energy. A small v is a vacancy. This method missed its lab check: r²SCAN's shifts of hosts' atoms were a mean 56% off those measured for the same bonds at surfaces, at interfaces and in films, mostly too large at charged defects and too small at neutral ones, and its shifts of guests were 89% off. That of Si–H in silicon had the wrong sign, and no metal's line was checked."], "members": [{"member": "Al_C(-1)", "note": "The C is on or near a site of its own, 3.2 Å from the nearest part of the defect, and has 4 Si at 1.84 to 1.89 Å. It was chosen for its initial-state shift. The site of C that holds Al is of kind 2 of 2, which has 4 Si at 1.89 Å in the perfect crystal. In the search for starts, the same atoms had a lower state as another defect, so this one is metastable.", "r²SCAN": -0.5, "HSE06": -0.51, "PBEsol": -0.47}, {"member": "B_C(-1)", "note": "The C is on or near a site of its own, 3.1 Å from the nearest part of the defect, and has 4 Si at 1.86 to 1.90 Å. It was chosen for its initial-state shift. The site of C that holds B is of kind 2 of 2, which has 4 Si at 1.89 Å in the perfect crystal.", "r²SCAN": -0.51, "HSE06": -0.51, "PBEsol": -0.49}, {"member": "Be_C(+2)", "note": "The C is on or near a site of its own, 1.8 Å from the nearest part of the defect, and has 1 Be at 1.84 Å and 4 Si at 1.89 to 1.93 Å. The empty site of C is of kind 2 of 2, which has 4 Si at 1.89 Å in the perfect crystal.", "r²SCAN": 1.38, "HSE06": 1.39, "PBEsol": 1.33}, {"member": "Be_C(+4)", "note": "The C is on or near a site of its own, 1.8 Å from the nearest part of the defect, and has 1 Be at 1.83 Å and 4 Si at 1.86 to 2.00 Å. The empty site of C is of kind 2 of 2, which has 4 Si at 1.89 Å in the perfect crystal.", "r²SCAN": 2.43, "HSE06": 2.46, "PBEsol": 2.35}, {"member": "Be_C(-2)", "note": "The C is on or near a site of its own, 3.1 Å from the nearest part of the defect, and has 4 Si at 1.84 to 1.91 Å. It was chosen for its initial-state shift. The site of C that holds Be is of kind 2 of 2, which has 4 Si at 1.89 Å in the perfect crystal. In the search for starts, the same atoms had a lower state as another defect, so this one is metastable.", "r²SCAN": -0.98, "HSE06": -0.99, "PBEsol": -0.95}, {"member": "Cl_C(+1)", "note": "The C is on or near a site of its own, 3.1 Å from the nearest part of the defect, and has 4 Si at 1.82 to 1.91 Å. It was chosen for its initial-state shift. The site of C that holds Cl is of kind 1 of 2, which has 4 Si at 1.88 to 1.90 Å in the perfect crystal. In the search for starts, another spin was too close to this closed shell to tell which is lower.", "r²SCAN": 0.76, "HSE06": 0.78, "PBEsol": 0.7}, {"member": "Cl_C(+3)", "note": "The C is on or near a site of its own, 3.2 Å from the nearest part of the defect, and has 4 Si at 1.82 to 1.91 Å. It was chosen for its initial-state shift. The site of C that holds Cl is of kind 2 of 2, which has 4 Si at 1.89 Å in the perfect crystal.", "r²SCAN": 1.38, "HSE06": 1.39, "PBEsol": 1.33}, {"member": "Cl_C(-1)", "note": "The C is on or near a site of its own, 5.4 Å from the nearest part of the defect, and has 4 Si at 1.86 to 1.89 Å. It was chosen for its initial-state shift. The site of C that holds Cl is of kind 1 of 2, which has 4 Si at 1.88 to 1.90 Å in the perfect crystal.", "r²SCAN": -0.48, "HSE06": -0.48, "PBEsol": -0.42}, {"member": "F_C(+1)", "note": "The C is on or near a site of its own, 3.2 Å from the nearest part of the defect, and has 4 Si at 1.86 to 1.91 Å. It was chosen for its initial-state shift. The site of C that holds F is of kind 2 of 2, which has 4 Si at 1.89 Å in the perfect crystal.", "r²SCAN": 0.78, "HSE06": 0.8, "PBEsol": 0.75}, {"member": "F_C(+3)", "note": "The C is on or near a site of its own, 3.2 Å from the nearest part of the defect, and has 4 Si at 1.81 to 1.94 Å. It was chosen for its initial-state shift. The site of C that holds F is of kind 1 of 2, which has 4 Si at 1.88 to 1.90 Å in the perfect crystal.", "r²SCAN": 1.47, "HSE06": 1.48, "PBEsol": 1.42}, {"member": "F_C(-1)", "note": "The C is on or near a site of its own, 2.6 Å from the nearest part of the defect, and has 4 Si at 1.85 to 1.89 Å. It was chosen for its initial-state shift. The site of C that holds F is of kind 1 of 2, which has 4 Si at 1.88 to 1.90 Å in the perfect crystal.", "r²SCAN": -0.54, "HSE06": -0.56, "PBEsol": -0.48}, {"member": "N_C(+1)", "note": "The C is on or near a site of its own, 3.1 Å from the nearest part of the defect, and has 4 Si at 1.86 to 1.91 Å. It was chosen for its initial-state shift. The site of C that holds N is of kind 1 of 2, which has 4 Si at 1.88 to 1.90 Å in the perfect crystal.", "r²SCAN": 0.5, "HSE06": 0.51, "PBEsol": 0.49}, {"member": "O_C(+2)", "note": "The C is on or near a site of its own, 3.1 Å from the nearest part of the defect, and has 4 Si at 1.84 to 1.93 Å. It was chosen for its initial-state shift. The site of C that holds O is of kind 1 of 2, which has 4 Si at 1.88 to 1.90 Å in the perfect crystal.", "r²SCAN": 0.98, "HSE06": 0.99, "PBEsol": 0.95}, {"member": "O_C(0)", "note": "The C is on or near a site of its own, 3.1 Å from the nearest part of the defect, and has 4 Si at 1.90 to 1.91 Å. It was chosen for its initial-state shift. The site of C that holds O is of kind 2 of 2, which has 4 Si at 1.89 Å in the perfect crystal.", "r²SCAN": 0.32, "HSE06": 0.33, "PBEsol": 0.31}, {"member": "P_C(+1)", "note": "The C is on or near a site of its own, 3.2 Å from the nearest part of the defect, and has 4 Si at 1.86 to 1.90 Å. It was chosen for its initial-state shift. The site of C that holds P is of kind 2 of 2, which has 4 Si at 1.89 Å in the perfect crystal.", "r²SCAN": 0.46, "HSE06": 0.46, "PBEsol": 0.44}, {"member": "S_C(+2)", "note": "The C is on or near a site of its own, 3.1 Å from the nearest part of the defect, and has 4 Si at 1.83 to 1.91 Å. It was chosen for its initial-state shift. The site of C that holds S is of kind 1 of 2, which has 4 Si at 1.88 to 1.90 Å in the perfect crystal.", "r²SCAN": 0.94, "HSE06": 0.95, "PBEsol": 0.91}, {"member": "S_C(0)", "note": "The C is on or near a site of its own, 3.2 Å from the nearest part of the defect, and has 4 Si at 1.84 to 1.90 Å. It was chosen for its initial-state shift. The site of C that holds S is of kind 1 of 2, which has 4 Si at 1.88 to 1.90 Å in the perfect crystal. Another C's initial-state shift in r²SCAN is the other way, -0.25 eV against this one's +0.33.", "r²SCAN": 0.3, "HSE06": 0.31, "PBEsol": 0.27}, {"member": "Se_C(+2)", "note": "The C is on or near a site of its own, 3.2 Å from the nearest part of the defect, and has 4 Si at 1.84 to 1.90 Å. It was chosen for its initial-state shift. The site of C that holds Se is of kind 2 of 2, which has 4 Si at 1.89 Å in the perfect crystal.", "r²SCAN": 0.91, "HSE06": 0.92, "PBEsol": 0.88}, {"member": "Se_C(0)", "note": "The C is on or near a site of its own, 3.2 Å from the nearest part of the defect, and has 4 Si at 1.84 to 1.90 Å. It was chosen for its initial-state shift. The site of C that holds Se is of kind 1 of 2, which has 4 Si at 1.88 to 1.90 Å in the perfect crystal. Another C's initial-state shift in r²SCAN is the other way, -0.23 eV against this one's +0.34.", "r²SCAN": 0.3, "HSE06": 0.31, "PBEsol": 0.26}], "agreement": {"margin": 0.1, "all methods": {"on_each_member's_sign": {"agree": 19, "disagree": 0}, "on_each_pair's_order": {"agree": 154, "disagree": 0, "too_close_to_tell": 17}}, "HSE06 against r²SCAN": {"on_each_member's_sign": {"agree": 19, "disagree": 0}, "on_each_pair's_order": {"agree": 154, "disagree": 0, "too_close_to_tell": 17}, "mean_difference": 0.00684, "mean_absolute_difference_as_percent_of_the_mean_size": 1.3, "mean_absolute_difference_in_changes_between_members_as_percent_of_their_mean_size": 1.2}, "PBEsol against r²SCAN": {"on_each_member's_sign": {"agree": 19, "disagree": 0}, "on_each_pair's_order": {"agree": 154, "disagree": 0, "too_close_to_tell": 17}, "mean_difference": -0.0168, "mean_absolute_difference_as_percent_of_the_mean_size": 4.5, "mean_absolute_difference_in_changes_between_members_as_percent_of_their_mean_size": 4.5}}}]}